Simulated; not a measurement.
{"formula": "Sr10RhRu4O20", "space_group": "I4/m", "property": "magnetic ground state among collinear orders", "method": {"name": "r²SCAN", "program": "dft", "known_error": "On oxides and halides that come out as metals without a U in our tests, it told rightly whether a magnet has a net moment or is an antiferromagnet in 25 of 44, and gave moments to 32 of 38 that have no magnetic order. Its competing phases and elements may have used any of our builds. Put on one zero, their energies agreed within 0.13 meV per atom in nine of ten, but about one magnetic run in fifty ended in another state."}, "notes": ["The moments are spins alone, and a site's is that within a sphere whose radius is about 0.4 of its atom's shortest bond. That holds only a third to three quarters of a 4d or 5d ion's spin.", "A label such as O1 counts that element's sites, in the structure's order.", "Without a U, r²SCAN can turn an insulating oxide or halide with moments into a metal.", "r²SCAN can give a metal moments that are too large, or that the real one lacks, and can choose the wrong order."], "caution": "Some of these results are doubtful; see the notes after them.", "structure": {"cell": {"a": 8.725, "c": 12.632}, "sites": [["Sr", "4e", 0, 0, 0.3541], ["Sr", "16i", 0.099, 0.2962, 0.1452], ["Rh", "2a", 0, 0, 0], ["Ru", "8h", 0.1995, 0.5991, 0], ["O", "4c", 0, 0.5, 0], ["O", "4e", 0, 0, 0.164], ["O", "8h", 0.0981, 0.7953, 0], ["O", "8h", 0.2992, 0.4001, 0], ["O", "16i", 0.0998, 0.2978, 0.339]], "relaxed_in": "r²SCAN", "starting_structure": "a guess, made by putting other elements into another crystal's structure, and relaxing or resizing it with learned potentials"}, "values": {"magnetic_order": "ferromagnetic", "kind_of_order_is_decided_in_this_method": false, "net_moment_μB_per_formula_unit": 9.06, "magnetisation_T": 0.22, "site_moments_μB": {"Rh": 0.2, "Ru": 1.17, "O1": 0.2, "O3": 0.15, "O4": 0.2, "O5": 0.05}, "spin_polarisation_at_fermi_level_percent": -71, "list_of_orders": [{"order": "parallel spins", "energy_meV_per_magnetic_atom": 0}, {"order": "spins opposed in none of the Ru–Ru pairs at 3.89 Å, none at 3.90 Å and all at 6.89 Å", "energy_meV_per_magnetic_atom": 1.2}, {"order": "spins opposed in none of the Ru–Ru pairs at 3.89 Å, all at 3.90 Å and 2/3 at 6.89 Å", "energy_meV_per_magnetic_atom": 19.0}, {"order": "spins opposed in 1/4 of the Ru–Ru pairs at 3.89 Å, 1/4 at 3.90 Å and 1/4 at 6.89 Å", "energy_meV_per_magnetic_atom": 23}, {"order": "spins opposed in all of the Ru–Ru pairs at 3.89 Å, all at 3.90 Å and half at 6.89 Å", "energy_meV_per_magnetic_atom": 109}]}, "ground_state": {"method": "r²SCAN", "program": "dft", "energy_above_hull_meV_per_atom": 0}, "notes_on_the_results": {"notes": ["By their coarse meshes of k-points, the list's energies can be several meV off.", "The polarisation is averaged over about 0.1 eV, and is negative since it favours the minority spin.", "The magnetic order is undecided, since the lowest states are too close to rank with confidence. The values are for one of them. The pairs that O bridges at over 140° are Ru–O–Ru at 3.89 Å (180°) and 3.90 Å (180°); and Rh–O–Ru at 3.91 Å (178°).", "This is the lowest state found from 14 collinear starts. The list's distances and energies, per Ru, are from rougher runs with fewer k-points, on the structure relaxed from parallel spins. The list leaves out further states, from +33 up.", "It isn't a half-metal: the majority spin has a gap of 0.09 eV, but the Fermi level lies 0.14 eV above it.", "The ground state leaves out spin–orbit coupling, which is strong on Ru, and can change or remove the moments, and with them the order and any gap."]}}